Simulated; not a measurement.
{"series": "Ordered monolayers: R–PO(OH)₂ → RPO₃H* + ½ H₂; bare Rh(111); 4.60 molecules per nm²", "what_changes": "the tail", "about": "These values are gathered from the members' own records, and the series may have further members that aren't given here. A pair of members is compared in the methods that have both. The methods disagree on it if two put it in opposite orders, each by more than any stated margin, and it's otherwise too close to tell if one is within that margin. Signs are counted likewise. A percentage is null where the mean size is within the margin. Agreement between methods doesn't show that they're right.", "quantities": [{"quantity": "the energy of the equation, per molecule, in eV", "methods_and_checks": ["Plane-wave PAW DFT in VASP 6.6.1, at 0 K with no vibrations. rev-vdW-DF2 relaxed the structures, and r²SCAN+rVV10, optB88-vdW and BEEF-vdW are single points on those. These calculations missed our marks against measured monolayers, as their changes of work function are off by 69 to 87%, mostly too negative, and their energies are unchecked. A second, harder search of 55 random layers found a packing over 0.1 eV lower for 3 of them, by up to 0.3 eV (16%). It moved their changes of work function, which depend strongly on the packing, by about 0.14 eV (12%) on average, and by up to 1.6 eV."], "members": [{"member": "R = ethyl", "rev-vdW-DF2": -1.55, "r²SCAN+rVV10": -1.89, "optB88-vdW": -1.72, "BEEF-vdW": -0.9}, {"member": "R = butyl", "rev-vdW-DF2": -1.73, "r²SCAN+rVV10": -2.0, "optB88-vdW": -1.99, "BEEF-vdW": -1.2}, {"member": "R = phenyl", "rev-vdW-DF2": -1.75, "r²SCAN+rVV10": -2.11, "optB88-vdW": -2.0, "BEEF-vdW": -1.04}, {"member": "R = benzyl", "rev-vdW-DF2": -1.68, "r²SCAN+rVV10": -2.03, "optB88-vdW": -1.97, "BEEF-vdW": -0.86}, {"member": "R = octyl", "rev-vdW-DF2": -2.06, "r²SCAN+rVV10": -2.34, "optB88-vdW": -2.46, "BEEF-vdW": -1.47}, {"member": "R = 11-aminoundecyl", "rev-vdW-DF2": -2.42, "r²SCAN+rVV10": -2.7, "optB88-vdW": -2.95, "BEEF-vdW": -1.78}, {"member": "R = 11-hydroxyundecyl", "rev-vdW-DF2": -2.41, "r²SCAN+rVV10": -2.69, "optB88-vdW": -2.94, "BEEF-vdW": -1.75}, {"member": "R = undec-10-enyl", "rev-vdW-DF2": -2.25, "r²SCAN+rVV10": -2.54, "optB88-vdW": -2.72, "BEEF-vdW": -1.62}, {"member": "R = undecyl", "rev-vdW-DF2": -2.33, "r²SCAN+rVV10": -2.6, "optB88-vdW": -2.83, "BEEF-vdW": -1.68}, {"member": "R = 12,12,12-trifluorododecyl", "rev-vdW-DF2": -2.38, "r²SCAN+rVV10": -2.71, "optB88-vdW": -2.94, "BEEF-vdW": -1.75}, {"member": "R = biphenyl-4-yl", "rev-vdW-DF2": -2.03, "r²SCAN+rVV10": -2.41, "optB88-vdW": -2.42, "BEEF-vdW": -1.17}, {"member": "R = dodecyl", "rev-vdW-DF2": -2.41, "r²SCAN+rVV10": -2.69, "optB88-vdW": -2.95, "BEEF-vdW": -1.72}, {"member": "R = octadecyl", "rev-vdW-DF2": -2.93, "r²SCAN+rVV10": -3.2, "optB88-vdW": -3.69, "BEEF-vdW": -2.22}], "agreement": {"margin": 0.1, "all methods": {"on_each_member's_sign": {"agree": 13, "disagree": 0}, "on_each_pair's_order": {"agree": 60, "disagree": 1, "too_close_to_tell": 17}}, "r²SCAN+rVV10 against rev-vdW-DF2": {"on_each_member's_sign": {"agree": 13, "disagree": 0}, "on_each_pair's_order": {"agree": 63, "disagree": 0, "too_close_to_tell": 15}, "mean_difference": -0.306, "mean_absolute_difference_as_percent_of_the_mean_size": 14.2, "mean_absolute_difference_in_changes_between_members_as_percent_of_their_mean_size": 9.7}, "optB88-vdW against rev-vdW-DF2": {"on_each_member's_sign": {"agree": 13, "disagree": 0}, "on_each_pair's_order": {"agree": 63, "disagree": 0, "too_close_to_tell": 15}, "mean_difference": -0.435, "mean_absolute_difference_as_percent_of_the_mean_size": 20.2, "mean_absolute_difference_in_changes_between_members_as_percent_of_their_mean_size": 41.4}, "BEEF-vdW against rev-vdW-DF2": {"on_each_member's_sign": {"agree": 13, "disagree": 0}, "on_each_pair's_order": {"agree": 60, "disagree": 0, "too_close_to_tell": 18}, "mean_difference": 0.675, "mean_absolute_difference_as_percent_of_the_mean_size": 31.4, "mean_absolute_difference_in_changes_between_members_as_percent_of_their_mean_size": 21.5}}}, {"quantity": "the change of work function, in eV", "methods_and_checks": ["Plane-wave PAW DFT in VASP 6.6.1, at 0 K with no vibrations. rev-vdW-DF2 relaxed the structures, and r²SCAN+rVV10, optB88-vdW and BEEF-vdW are single points on those. These calculations missed our marks against measured monolayers, as their changes of work function are off by 69 to 87%, mostly too negative, and their energies are unchecked. A second, harder search of 55 random layers found a packing over 0.1 eV lower for 3 of them, by up to 0.3 eV (16%). It moved their changes of work function, which depend strongly on the packing, by about 0.14 eV (12%) on average, and by up to 1.6 eV."], "members": [{"member": "R = ethyl", "rev-vdW-DF2": -2.41, "r²SCAN+rVV10": -2.3, "optB88-vdW": -2.36, "BEEF-vdW": -2.17}, {"member": "R = butyl", "rev-vdW-DF2": -1.56, "r²SCAN+rVV10": -1.47, "optB88-vdW": -1.51, "BEEF-vdW": -1.34}, {"member": "R = phenyl", "rev-vdW-DF2": -2.38, "r²SCAN+rVV10": -2.31, "optB88-vdW": -2.34, "BEEF-vdW": -2.16}, {"member": "R = benzyl", "rev-vdW-DF2": -1.87, "r²SCAN+rVV10": -1.77, "optB88-vdW": -1.82, "BEEF-vdW": -1.64}, {"member": "R = octyl", "rev-vdW-DF2": -1.58, "r²SCAN+rVV10": -1.48, "optB88-vdW": -1.52, "BEEF-vdW": -1.35}, {"member": "R = 11-aminoundecyl", "rev-vdW-DF2": -1.63, "r²SCAN+rVV10": -1.56, "optB88-vdW": -1.58, "BEEF-vdW": -1.4}, {"member": "R = 11-hydroxyundecyl", "rev-vdW-DF2": -1.71, "r²SCAN+rVV10": -1.62, "optB88-vdW": -1.65, "BEEF-vdW": -1.46}, {"member": "R = undec-10-enyl", "rev-vdW-DF2": -1.54, "r²SCAN+rVV10": -1.44, "optB88-vdW": -1.5, "BEEF-vdW": -1.31}, {"member": "R = undecyl", "rev-vdW-DF2": -1.55, "r²SCAN+rVV10": -1.46, "optB88-vdW": -1.5, "BEEF-vdW": -1.32}, {"member": "R = 12,12,12-trifluorododecyl", "rev-vdW-DF2": -0.19, "r²SCAN+rVV10": -0.08, "optB88-vdW": -0.14, "BEEF-vdW": 0.06}, {"member": "R = biphenyl-4-yl", "rev-vdW-DF2": -2.17, "r²SCAN+rVV10": -2.11, "optB88-vdW": -2.14, "BEEF-vdW": -1.96}, {"member": "R = dodecyl", "rev-vdW-DF2": -1.55, "r²SCAN+rVV10": -1.45, "optB88-vdW": -1.5, "BEEF-vdW": -1.32}, {"member": "R = octadecyl", "rev-vdW-DF2": -1.52, "r²SCAN+rVV10": -1.43, "optB88-vdW": -1.48, "BEEF-vdW": -1.3}], "agreement": {"margin": 0.3, "all methods": {"on_each_member's_sign": {"agree": 12, "disagree": 0, "too_close_to_tell": 1}, "on_each_pair's_order": {"agree": 42, "disagree": 0, "too_close_to_tell": 36}}, "r²SCAN+rVV10 against rev-vdW-DF2": {"on_each_member's_sign": {"agree": 12, "disagree": 0, "too_close_to_tell": 1}, "on_each_pair's_order": {"agree": 42, "disagree": 0, "too_close_to_tell": 36}, "mean_difference": 0.0908, "mean_absolute_difference_as_percent_of_the_mean_size": 5.4, "mean_absolute_difference_in_changes_between_members_as_percent_of_their_mean_size": 3.2}, "optB88-vdW against rev-vdW-DF2": {"on_each_member's_sign": {"agree": 12, "disagree": 0, "too_close_to_tell": 1}, "on_each_pair's_order": {"agree": 43, "disagree": 0, "too_close_to_tell": 35}, "mean_difference": 0.0477, "mean_absolute_difference_as_percent_of_the_mean_size": 2.9, "mean_absolute_difference_in_changes_between_members_as_percent_of_their_mean_size": 1.6}, "BEEF-vdW against rev-vdW-DF2": {"on_each_member's_sign": {"agree": 12, "disagree": 0, "too_close_to_tell": 1}, "on_each_pair's_order": {"agree": 42, "disagree": 0, "too_close_to_tell": 36}, "mean_difference": 0.23, "mean_absolute_difference_as_percent_of_the_mean_size": 13.8, "mean_absolute_difference_in_changes_between_members_as_percent_of_their_mean_size": 2.3}}}]}